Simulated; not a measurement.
{"property": "nucleation of a metal on a surface: a small cluster, flat against heaped", "metal": "Ni", "atoms": 6, "substrate": "bare α-Al₂O₃(0001)", "series": ["Ni clusters on bare α-Al₂O₃(0001), by the number of atoms", "Clusters of 6 atoms on bare α-Al₂O₃(0001), by the metal", "Clusters of 6 Ni atoms, by the substrate"], "slab": "The slab was cut from the bulk crystal, with 4 Al–O₃–Al layers, of which the lowest is held. Its back is bare and relaxed. Its cell has 140 atoms.", "method": "Plane-wave PAW DFT, with a dipole correction, a 2×2 k-mesh and 0.03 eV of Gaussian smearing, from which the energies are extrapolated to none. r²SCAN+rVV10 (cutoff 570 eV) chose the structures. PBEsol (510 eV) and rev-vdW-DF2 (510 eV) relaxed those again wherever they give a value, with no wider search. All are on r²SCAN+rVV10's lattice. HSE06+D3(BJ) (510 eV) gives single points on r²SCAN+rVV10's structures. In the DFT code each final energy had a search for lower electronic states with collinear spins, which doesn't try every magnetic order. There is no spin–orbit, zero-point or thermal term, and no vibrations were calculated. The free atom is in each method's lowest state, which needn't be the real atom's.", "search": "The learned potentials PET-MAD-S v1.6.0 and PET-OMat-S v1.0.0 (with D3) and a third one relaxed 490 random, grown and altered starts, and any that split or came within 4.3 Å of its periodic image was dropped. r²SCAN+rVV10 at 450 eV on a 1×1 k-mesh shifted off Γ began to relax 21 of their low structures, and went on with 6, of which 2 had the full settings. A potential also chose some of the relaxations' steps, but every structure here ends on DFT's own forces (at most 0.06 eV/Å, or 0.08 in the other relaxed methods).", "definitions": "A cluster is heaped if an atom sits on top of others, or stands over 1.2 Å above one and clearly further from the slab, so an upright one counts. Any other is called flat, and can be tilted, puckered or even three-dimensional. Either may be a saddle. One under which a bond of the slab has parted counts apart, as reacted. Reactions, alloying and defects weren't searched for. But for their difference, the energies are of the lower of flat and heaped, and a positive binding is a gain.", "known_errors": "This method missed our own marks against measurements. In r²SCAN+rVV10, dimers' binding on metals had a median error of 47% (0.09 eV; always guessing the measured median gives 34%), too strong in 6 of 14, with the right sign in 10 of 11 changes over 0.1 eV. Lone atoms' binding, nearly all on metals, had a median error of 26% (0.53 eV; always guessing the measured median gives 15%), too strong in 21 of 26, with the right sign in 48 of 62 changes over 0.1 eV. Whether the flat cluster of six is the lower gave the observed wetting in 50 of 59 pairs, and wrongly said 'wets' in 9 and 'does not wet' in 0, while guessing that metals alone are wetted gets 50. No nitride, silica or passivated face was among these. A search of twice the effort from another seed, on 25 random pairs of this sort, ended over 0.1 eV lower for 8 of 129 structures and as much higher for 1 (by at most 1.2 eV, or 11% of that one's binding against free atoms). It found 6 forms that the first hadn't, and missed 3. With a denser mesh (and a metal one layer thicker) or a wider sheet, the binding per atom of 12 clusters of four against free atoms moved by at most 0.09 eV (2%). Heaped less flat moved by at most 0.11 eV (10% of its mean size), but for one case whose new search missed the lowest heap, by 2.0 eV.", "doubts": ["Some of these results are doubtful; see the notes after them."], "note": "Its flat form's atoms differ in height by 1.2 Å, so that form isn't a level layer.", "energies_eV": {"heaped less flat, for the whole cluster (positive if flat is lower)": {"r²SCAN+rVV10": 0.71, "PBEsol": 0.52, "rev-vdW-DF2": 0.48, "HSE06+D3(BJ)": 0.85}, "binding per atom, against lone adatoms": {"r²SCAN+rVV10": 1.39, "PBEsol": 1.82, "rev-vdW-DF2": 1.63, "HSE06+D3(BJ)": 1.04}, "binding of the last atom, against a lone adatom": {"r²SCAN+rVV10": 1.84, "PBEsol": 2.47, "rev-vdW-DF2": 2.24}, "energy per atom over the bulk metal": {"r²SCAN+rVV10": 1.42, "PBEsol": 1.66, "rev-vdW-DF2": 1.48}, "binding per atom, against free atoms": {"r²SCAN+rVV10": 3.43, "PBEsol": 3.8, "rev-vdW-DF2": 3.39, "HSE06+D3(BJ)": 2.8}, "binding against two clusters, of 4 and 2 atoms": {"r²SCAN+rVV10": 2.77, "PBEsol": 2.53, "rev-vdW-DF2": 2.2, "HSE06+D3(BJ)": 2.06}, "binding against two clusters, of 3 and 3 atoms": {"r²SCAN+rVV10": 3.18, "PBEsol": 3.07, "rev-vdW-DF2": 2.73}}, "agreement_on_the_sign": {"heaped less flat, for the whole cluster (positive if flat is lower)": "all 4 methods agree", "binding per atom, against lone adatoms": "all 4 methods agree"}, "structures_in_r²SCAN+rVV10": {"surface_cell_ang": [[12.58, 0.0], [-6.29, 10.89]], "flat": {"shape": "three-dimensional", "raised_atoms": 0, "distances_between_neighbours_ang": [2.31, 2.31, 2.31, 2.34, 2.34, 2.34, 2.45, 2.45, 2.45], "each_atom's_nearest_in_the_slab_ang": ["O 1.97, O 2.10", "Al 2.45", "Al 2.45", "Al 2.45", "O 1.97, O 2.10", "O 1.97, O 2.10"], "heights_over_the_clean_slab's_highest_atom_but_H_ang": [1.33, 2.58, 2.58, 2.58, 1.33, 1.33], "largest_move_of_a_slab_atom_but_H_ang": 0.51, "bader_charge_e": -0.11, "atoms'_Hirshfeld_moments_muB": [1.2, 0.8, 0.8, 0.8, 1.2, 1.2], "moment_of_the_cell_muB": 6.0, "highest_filled_and_lowest_empty_level_on_the_mesh_from_the_vacuum_eV": [-4.03, -3.47], "binding_within_the_cluster_lifted_off_and_frozen_eV": 12.65, "binding_of_that_frozen_cluster_to_the_slab_eV": 7.91, "distance_to_its_periodic_image_ang": 9.0, "atoms_from_its_middle_ang": ["Ni 2.18 0.49 -0.63", "Ni 0.95 -1.05 0.63", "Ni 0.44 1.35 0.63", "Ni -1.38 -0.29 0.63", "Ni -0.66 -2.13 -0.63", "Ni -1.51 1.64 -0.63"], "nearest_slab_atoms_ang": ["O -0.38 1.56 -2.23", "O 1.54 -0.45 -2.23", "O -1.16 -1.11 -2.23", "O 0.50 -3.07 -2.11", "O -2.91 1.10 -2.11", "O 2.40 1.97 -2.10", "O -2.03 -3.49 -2.05", "O -2.01 3.50 -2.04", "O 4.04 -0.01 -2.05", "Al 1.80 -2.04 -1.44", "Al -2.66 -0.54 -1.44", "Al 0.87 2.58 -1.44", "Al -0.89 -2.57 -3.39", "Al -1.78 2.06 -3.39", "Al 2.67 0.52 -3.39", "Al 0.00 0.00 -3.07"]}, "heaped": {"shape": "three-dimensional", "raised_atoms": 1, "distances_between_neighbours_ang": [2.23, 2.28, 2.31, 2.33, 2.34, 2.34, 2.35, 2.37, 2.43, 2.5], "each_atom's_nearest_in_the_slab_ang": ["O 1.98", "Al 2.55", "O 2.02, O 2.05, O 2.17", "O 1.94, O 2.15", "Al 2.52", "O 3.79"], "heights_over_the_clean_slab's_highest_atom_but_H_ang": [1.72, 2.81, 1.26, 1.31, 2.52, 3.45], "largest_move_of_a_slab_atom_but_H_ang": 0.5, "bader_charge_e": -0.02, "atoms'_Hirshfeld_moments_muB": [1.0, 0.9, 1.1, 1.3, 0.8, 0.9], "moment_of_the_cell_muB": 6.0, "highest_filled_and_lowest_empty_level_on_the_mesh_from_the_vacuum_eV": [-4.2, -3.5], "binding_within_the_cluster_lifted_off_and_frozen_eV": 12.93, "binding_of_that_frozen_cluster_to_the_slab_eV": 6.91, "distance_to_its_periodic_image_ang": 8.8, "atoms_from_its_middle_ang": ["Ni 1.72 -0.74 -0.46", "Ni 0.90 1.27 0.64", "Ni -0.89 1.33 -0.92", "Ni 0.05 -2.55 -0.87", "Ni -0.47 -0.61 0.34", "Ni -1.32 1.29 1.27"], "nearest_slab_atoms_ang": ["O -0.41 -1.61 -2.50", "O 2.25 -0.95 -2.35", "O 0.38 1.04 -2.47", "O -2.14 0.59 -2.37", "O 1.27 -3.59 -2.31", "O -1.24 2.98 -2.27", "O -1.25 -3.99 -2.26", "Al 2.60 -2.59 -1.79", "Al -1.90 -1.02 -1.69", "Al 1.66 2.02 -1.68", "Al -1.01 1.54 -3.65", "Al -0.13 -3.09 -3.62", "Al 0.77 -0.51 -3.31", "O 3.18 1.47 -2.34", "Al -2.82 3.65 -2.21"]}}, "states_in_HSE06+D3(BJ)": {"flat": {"moment_of_the_cell_muB": 6.0, "highest_filled_and_lowest_empty_level_on_the_mesh_from_the_vacuum_eV": [-4.51, -2.7]}, "heaped": {"moment_of_the_cell_muB": 6.0, "highest_filled_and_lowest_empty_level_on_the_mesh_from_the_vacuum_eV": [-4.56, -3.05]}, "clean slab": {"band_edges_from_the_vacuum_on_a_3x3_mesh_through_Gamma_eV": [-7.36, -1.19]}, "D3's_part_of_heaped_less_flat_which_can_jump_with_coordination_eV": 0.12}, "lone_adatom": {"binding_against_the_free_atom_eV": {"r²SCAN+rVV10": 2.03, "PBEsol": 1.98, "rev-vdW-DF2": 1.77, "HSE06+D3(BJ)": 1.75}, "in_r²SCAN+rVV10": {"each_atom's_nearest_in_the_slab_ang": ["O 2.01, O 2.07"], "heights_over_the_clean_slab's_highest_atom_but_H_ang": [1.43], "largest_move_of_a_slab_atom_but_H_ang": 0.43, "bader_charge_e": 0.07, "atoms'_Hirshfeld_moments_muB": [1.7], "moment_of_the_cell_muB": 2.0, "highest_filled_and_lowest_empty_level_on_the_mesh_from_the_vacuum_eV": [-4.34, -2.8]}}, "free_atom's_unpaired_electrons": {"r²SCAN+rVV10": 2.0, "PBEsol": 2.0, "rev-vdW-DF2": 2.0, "HSE06+D3(BJ)": 2.0}, "bulk_metal_cohesive_energy_eV": {"r²SCAN+rVV10": 4.85, "PBEsol": 5.46, "rev-vdW-DF2": 4.88}, "clean_slab_in_r²SCAN+rVV10": {"band_edges_from_the_vacuum_on_a_3x3_mesh_through_Gamma_eV": [-6.64, -1.28]}, "other_runs": "Those of the lone adatom, the clean slab and the other references are in this pair's record of two atoms, and each smaller cluster's in its own.", "notes_on_the_results": {"doubts": ["The program questioned the state or energy of the heaped cluster in HSE06+D3(BJ) (unconfirmed_state) and the free atom in rev-vdW-DF2 (unconfirmed_state)."]}, "run_times": ["relaxations with a learned potential, and not DFT, 5 runs (146 atoms): 2 to 34 s each on one shared H100.", "search for a cluster's structures on the learned potential PET-MAD-S v1.6.0 (146 atoms): 933 s on 8 vCPUs (AMD EPYC).", "search for a cluster's structures on the learned potential PET-OMat-S v1.0.0 (146 atoms): 1,065 s on 8 vCPUs (AMD EPYC).", "r²SCAN+rVV10 points of a first look at a cluster, in the DFT code, 6 runs (146 atoms): 109 to 250 s each on 8 vCPUs (AMD EPYC, AMD EPYC 9755, Intel Xeon).", "r²SCAN+rVV10 points of a first look at a cluster (first steps chosen on PET-MAD-S v1.6.0, corrected to them), in the DFT code, 6 runs (146 atoms): 199 to 457 s each on 8 vCPUs (AMD EPYC, AMD EPYC 9755, Intel Xeon).", "r²SCAN+rVV10 points of a first look at a cluster (first steps chosen on PET-OMat-S v1.0.0, corrected to them), in the DFT code, 9 runs (146 atoms): 146 to 674 s each on 8 vCPUs (AMD EPYC, Intel Xeon).", "r²SCAN+rVV10 points that relax a cluster (first steps chosen on PET-OMat-S v1.0.0, corrected to them), in the DFT code, 3 runs (146 atoms): 196 to 490 s each on 8 vCPUs (AMD EPYC, Intel Xeon).", "r²SCAN+rVV10 points that relax a cluster, in the DFT code, 2 runs (146 atoms): 245 to 357 s each on 8 vCPUs (AMD EPYC, Intel Xeon).", "r²SCAN+rVV10 points that relax a cluster (first steps chosen on PET-MAD-S v1.6.0, corrected to them), in the DFT code (146 atoms): 385 s on 8 vCPUs (AMD EPYC).", "r²SCAN+rVV10 points that relax a cluster, with the search for lower states (first steps chosen on PET-OMat-S v1.0.0, corrected to them), in the DFT code (146 atoms): 3,462 s on 16 vCPUs (Intel Xeon).", "r²SCAN+rVV10 points that relax a cluster, with the search for lower states, in the DFT code (146 atoms): 979 s on 16 vCPUs (AMD EPYC).", "PBEsol points that relax a cluster, with the search for lower states (first steps chosen on PET-OMat-S v1.0.0, corrected to them), in the DFT code (146 atoms): 679 s on 16 vCPUs (AMD EPYC).", "rev-vdW-DF2 points that relax a cluster, with the search for lower states (first steps chosen on PET-OMat-S v1.0.0, corrected to them), in the DFT code (146 atoms): 1,455 s on 16 vCPUs (AMD EPYC 9755).", "HSE06+D3(BJ) single point of a cluster on its slab, with the search for lower states, in the DFT code, 2 runs (146 atoms): 2,869 to 16,991 s each on 32 vCPUs (AMD EPYC, AMD EPYC 9755).", "r²SCAN+rVV10 single points of a cluster lifted off its slab, with the search for lower states, in the DFT code, 2 runs (6 atoms): 948 to 1,008 s each on 8 vCPUs (AMD EPYC 9755).", "PBEsol points that relax a cluster, with the search for lower states, in the DFT code (146 atoms): 939 s on 16 vCPUs (Intel Xeon).", "rev-vdW-DF2 points that relax a cluster, with the search for lower states, in the DFT code (146 atoms): 872 s on 16 vCPUs (Intel Xeon)."]}